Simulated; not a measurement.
{"title": "H dissolved in Ti₃SiC₂, between its sites and at its vacancies", "series": ["H in conducting carbides, at vacancies", "H in conducting carbides, between the sites", "Light impurities in Ti₃SiC₂, at C vacancies", "Light impurities in Ti₃SiC₂, at Si vacancies", "Light impurities in Ti₃SiC₂, at Ti vacancies", "Light impurities in Ti₃SiC₂, between the sites"], "method": "Plane-wave PAW DFT in VASP 6.6.1, in a neutral periodic cell of the ideal crystal, of fixed size, with no spin–orbit coupling. The supercells have no spin, though PBEsol tested the guest's main structures for a moment. The learned potentials PET-OMat-S 1.0 and PET-MAD-S 1.6 proposed structures and shaped the optimiser's steps, and give none of the values. r²SCAN relaxed them with quicker settings: a coarse 2×2×2 k-mesh, a smearing of 0.2 eV, a cutoff of 400 eV, and softer PAW datasets, some with fewer semicore shells. Those also gave the guest's force constants, by central differences with the host held still. Its final energies are single points at 500 eV, with the recommended or harder datasets, on a 5×5×4 mesh in the coarse mesh's density (Harris's energy), extrapolated from a smearing of 0.1 eV to none. For those each structure was given any symmetry that it had within 0.1 Å, and stretched to those datasets' lattice, which was relaxed at 800 eV. r²SCAN+rVV10, PBEsol and RPBE gave single points at those structures on the coarse mesh, stretched to each one's own lattice (for r²SCAN+rVV10 only to first order, by the pressure), and take r²SCAN's correction for the mesh and its force constants. Each relaxed its own gases and elements.", "search": "Each potential relaxed the guest from starts all over the crystal and within 2.8 Å of each vacancy, and shook the lowest forms. Forms with a neighbour of another element in the vacancy, and the guest at that neighbour's site, were also sought. r²SCAN screened the unlike low ones by single points, and relaxed the likeliest. A lower form can be missed, and the guest meets no other defect or guest. Twenty random cases were searched again, harder and from another seed but with the same potentials. They gave no lower interstitial, and one trap that was 0.04 eV lower. ", "definitions": "A solution energy is that of putting one guest atom in the crystal, in the lowest form found, and is positive where that costs energy. It's static unless it has the zero-point energies, of the guest and the gas alone. At a vacancy the guest may take the empty site or lie beside it, and the removed atom joins its own pure element (diamond; diamond-cubic Si; hexagonal close-packed Ti), so those energies are lower in a crystal that is poor in that element, and the sites are not for one equilibrium. A binding energy is that gained when an interstitial guest meets a vacancy that is already there. A solubility is the guests per host atom in equilibrium with 1 bar of each named gas, for an ideal gas and guests that don't meet. Above about −2 it only says how far the guest's activity must fall for the solution to be dilute, and any compound that the guest forms with the host would cap it. Values at a temperature count the guest's own harmonic vibrations and its equivalent places, but not the host's vibrations, expansion, melting or changes of phase, which can be worth a decade or two. A relaxation volume is the defect's swelling of the crystal at a fixed shape: the rise in the cell's pressure times its volume, over the bulk modulus for an even scaling of the perfect crystal. A free crystal's can differ much where the crystal is anisotropic or its atoms shift under pressure, and a small one even in sign. The strain energy is roughly what the even swelling would release, and hasn't been taken off.", "known_errors": "We found no sound measurement for this sort of guest and host, so these values are unchecked. In tests, a still finer mesh moved solution and binding energies by up to 0.07 eV (6%) in eight cases, harder datasets at 600 eV by up to 0.04 eV (1%) in six, and a self-consistent density moved five solution energies by up to 0.03 eV (1%). Seventeen metals' vacancies were within 3% of a second program's. The fine mesh's own correction can be 0.6 eV (20 to 60%), so the other methods, which borrow it, aren't wholly independent. The cell's size wasn't tested. Relaxation volumes come from the coarse mesh, and were up to 12% off for five interstitials, and probably about 20% for copper's vacancy, though one doubtful test gave 50%.", "host": {"name": "Ti₃SiC₂", "structure": "layered MAX phase", "space_group": "P6_3/mmc (194)", "r²SCAN lattice constants, Å": [3.07, 3.07, 17.682], "r²SCAN bulk modulus, under a uniform stretch with no relaxation, GPa": 207, "supercell": "192 sites, about 12 Å or more from their images", "formation energy, eV per atom": {"r²SCAN": -0.96, "r²SCAN+rVV10": -0.98, "PBEsol": -0.92, "RPBE": -0.85}, "r²SCAN mean Bader charges, e": {"Ti": 1.59, "Si": -1.03, "C": -1.88}}, "forms": {"as an interstitial": {"solution energy, eV": {"from H₂ gas": {"static": {"r²SCAN": 0.39, "r²SCAN+rVV10": 0.36, "PBEsol": 0.21, "RPBE": 0.53}, "with zero-point energies": {"r²SCAN": 0.38, "r²SCAN+rVV10": 0.35, "PBEsol": 0.21, "RPBE": 0.52}}}, "agreement": "r²SCAN, r²SCAN+rVV10, PBEsol and RPBE put the static solution energy from H₂ gas from 0.21 to 0.53 eV, a spread of 82% of r²SCAN's value.", "log₁₀ of the solubility in this form": {"under H₂": {"100 °C": {"r²SCAN": -8.5, "r²SCAN+rVV10": -8.0, "PBEsol": -6.0, "RPBE": -10.4}, "400 °C": {"r²SCAN": -6.3, "r²SCAN+rVV10": -6.0, "PBEsol": -4.8, "RPBE": -7.3}, "800 °C": {"r²SCAN": -5.2, "r²SCAN+rVV10": -5.0, "PBEsol": -4.2, "RPBE": -5.8}}}, "r²SCAN's lowest form": {"form": "The guest lies 1.77 Å from the nearest site, which is one of Si.", "guest's nearest atoms' distances, Å": {"Ti": [1.98, 1.98], "Si": [2.04, 2.04, 2.04]}, "guest's Bader charge, e": -0.57, "guest's Bader volume, Å³": 5.4, "quanta of the guest's vibrations, meV": [43, 43, 168], "relaxation volume, Å³": 1.4, "strain energy of the fixed cell, eV": 0.0, "atoms around the guest (x y z from it, Å)": "Ti 0.00 0.00 1.98; Ti 0.00 0.00 -1.98; Si 0.00 -2.04 0.00; Si -1.77 1.02 0.00; Si 1.77 1.02 0.00; Si -3.08 -1.78 0.00; Si 3.08 -1.78 0.00; Si 0.00 3.55 0.00"}, "other low forms": [{"static energy over that form, eV": {"r²SCAN": 0.09, "r²SCAN+rVV10": 0.08, "PBEsol": 0.01, "RPBE": 0.07}, "in r²SCAN": {"form": "The guest lies 2.03 Å from the nearest site, which is one of Si.", "guest's nearest atoms' distances, Å": {"Ti": [2.01, 2.01, 2.01], "Si": [2.15, 2.15, 2.15], "C": [2.22]}, "guest's Bader charge, e": -0.48, "guest's Bader volume, Å³": 4.5, "quanta of the guest's vibrations, meV": [86, 86, 122], "relaxation volume, Å³": 0.8, "strain energy of the fixed cell, eV": 0.0, "atoms around the guest (x y z from it, Å)": "Ti 1.51 0.87 1.01; Ti 0.00 -1.74 1.01; Ti -1.51 0.87 1.01; Si -1.64 -0.95 -1.02; Si 1.64 -0.95 -1.02; Si 0.00 1.90 -1.02; C 0.00 0.00 2.22; Ti 1.53 0.88 -3.01; Ti 0.00 -1.77 -3.01; Ti -1.53 0.88 -3.01"}}]}, "at the C vacancy": {"lone vacancy's formation energy, eV": {"r²SCAN": 2.69, "r²SCAN+rVV10": 2.74, "PBEsol": 2.41, "RPBE": 2.25}, "solution energy, with the making of the vacancy, eV": {"from H₂ gas": {"static": {"r²SCAN": 1.82, "r²SCAN+rVV10": 1.82, "PBEsol": 1.37, "RPBE": 1.59}, "with zero-point energies": {"r²SCAN": 1.84, "r²SCAN+rVV10": 1.84, "PBEsol": 1.4, "RPBE": 1.61}}}, "binding energy, eV": {"static": {"r²SCAN": 1.26, "r²SCAN+rVV10": 1.28, "PBEsol": 1.25, "RPBE": 1.19}, "with zero-point energies": {"r²SCAN": 1.24, "r²SCAN+rVV10": 1.25, "PBEsol": 1.22, "RPBE": 1.16}}, "agreement": "r²SCAN, r²SCAN+rVV10, PBEsol and RPBE put the static binding energy from 1.19 to 1.28 eV, a spread of 7% of r²SCAN's value.", "log₁₀ of the vacancies per host atom that would trap half of the guests": {"100 °C": {"r²SCAN": -17.2, "r²SCAN+rVV10": -17.5, "PBEsol": -16.8, "RPBE": -16.2}, "400 °C": {"r²SCAN": -9.6, "r²SCAN+rVV10": -9.7, "PBEsol": -9.4, "RPBE": -9.1}, "800 °C": {"r²SCAN": -6.1, "r²SCAN+rVV10": -6.1, "PBEsol": -5.9, "RPBE": -5.7}}, "in r²SCAN": {"form": "The guest is on a site of C, 0.08 Å from its centre.", "guest's nearest atoms' distances, Å": {"Ti": [2.11, 2.11, 2.11, 2.33, 2.33, 2.33]}, "guest's Bader charge, e": -0.8, "guest's Bader volume, Å³": 7.3, "quanta of the guest's vibrations, meV": [88, 111, 111], "relaxation volume, Å³": -0.5, "strain energy of the fixed cell, eV": 0.0, "atoms around the guest (x y z from it, Å)": "Ti 1.57 -0.91 -1.08; Ti 0.00 1.81 -1.08; Ti -1.57 -0.91 -1.08; Ti 1.60 0.92 1.42; Ti -1.60 0.92 1.42; Ti 0.00 -1.85 1.42; C 1.53 -2.65 0.09; C -1.53 2.64 0.09; C -3.05 0.00 0.09; C -1.53 -2.65 0.09; C 3.05 0.00 0.09; C 1.53 2.64 0.09; C 1.53 -0.88 2.64; C 0.00 1.76 2.64; C -1.53 -0.88 2.64"}}, "at the Si vacancy": {"lone vacancy's formation energy, eV": {"r²SCAN": 2.0, "r²SCAN+rVV10": 2.18, "PBEsol": 2.43, "RPBE": 1.91}, "solution energy, with the making of the vacancy, eV": {"from H₂ gas": {"static": {"r²SCAN": 1.17, "r²SCAN+rVV10": 1.28, "PBEsol": 1.58, "RPBE": 1.36}, "with zero-point energies": {"r²SCAN": 1.23, "r²SCAN+rVV10": 1.35, "PBEsol": 1.66, "RPBE": 1.43}}}, "binding energy, eV": {"static": {"r²SCAN": 1.23, "r²SCAN+rVV10": 1.25, "PBEsol": 1.06, "RPBE": 1.09}, "with zero-point energies": {"r²SCAN": 1.15, "r²SCAN+rVV10": 1.17, "PBEsol": 0.98, "RPBE": 1.01}}, "agreement": "r²SCAN, r²SCAN+rVV10, PBEsol and RPBE put the static binding energy from 1.06 to 1.25 eV, a spread of 15% of r²SCAN's value.", "log₁₀ of the vacancies per host atom that would trap half of the guests": {"100 °C": {"r²SCAN": -16.4, "r²SCAN+rVV10": -16.7, "PBEsol": -13.9, "RPBE": -14.4}, "400 °C": {"r²SCAN": -9.2, "r²SCAN+rVV10": -9.3, "PBEsol": -7.8, "RPBE": -8.1}, "800 °C": {"r²SCAN": -5.8, "r²SCAN+rVV10": -5.9, "PBEsol": -4.9, "RPBE": -5.1}}, "in r²SCAN": {"form": "The guest lies 1.17 Å from the nearest site, which is one of Si. Site with no atom of its own within 0.7 Å: Si (1.2 Å from the guest).", "guest's nearest atoms' distances, Å": {"Ti": [1.95, 1.95, 1.95]}, "guest's Bader charge, e": -0.6, "guest's Bader volume, Å³": 7.4, "quanta of the guest's vibrations, meV": [124, 143, 143], "relaxation volume, Å³": 0.6, "strain energy of the fixed cell, eV": 0.0, "atoms around the guest (x y z from it, Å)": "Ti 0.00 -1.75 0.86; Ti -1.51 0.87 0.86; Ti 1.51 0.87 0.86; C -1.54 -0.89 1.97; C 1.54 -0.89 1.97; C 0.00 1.78 1.97; Si 1.43 -2.63 -1.18; Si -1.56 2.55 -1.18; Si -2.99 0.08 -1.18; Si -1.43 -2.63 -1.18; Si 2.99 0.08 -1.18; Si 1.56 2.55 -1.18; Ti 0.00 0.00 3.26"}}, "at the Ti vacancy": {"site": "Ti has 2 kinds of site, and its lowest vacancy found is on the Wyckoff site 4f with or without the guest.", "lone vacancy's formation energy, eV": {"r²SCAN": 4.92, "r²SCAN+rVV10": 5.08, "PBEsol": 5.09, "RPBE": 4.64}, "solution energy, with the making of the vacancy, eV": {"from H₂ gas": {"static": {"r²SCAN": 3.98, "r²SCAN+rVV10": 4.08, "PBEsol": 4.12, "RPBE": 3.98}, "with zero-point energies": {"r²SCAN": 4.05, "r²SCAN+rVV10": 4.15, "PBEsol": 4.19, "RPBE": 4.05}}}, "binding energy, eV": {"static": {"r²SCAN": 1.33, "r²SCAN+rVV10": 1.35, "PBEsol": 1.18, "RPBE": 1.19}, "with zero-point energies": {"r²SCAN": 1.25, "r²SCAN+rVV10": 1.28, "PBEsol": 1.11, "RPBE": 1.11}}, "agreement": "r²SCAN, r²SCAN+rVV10, PBEsol and RPBE put the static binding energy from 1.18 to 1.35 eV, a spread of 13% of r²SCAN's value.", "log₁₀ of the vacancies per host atom that would trap half of the guests": {"100 °C": {"r²SCAN": -17.4, "r²SCAN+rVV10": -17.7, "PBEsol": -15.3, "RPBE": -15.5}, "400 °C": {"r²SCAN": -9.6, "r²SCAN+rVV10": -9.8, "PBEsol": -8.4, "RPBE": -8.6}, "800 °C": {"r²SCAN": -6.0, "r²SCAN+rVV10": -6.1, "PBEsol": -5.1, "RPBE": -5.3}}, "the lone vacancy, in r²SCAN": "Its lowest form found isn't the plain one. Site with no atom of its own within 0.7 Å: Si (2.7 Å from the emptied site). An atom of Si (0.3 Å from the emptied site) stands on a site of Ti.", "in r²SCAN": {"form": "The guest lies 1.17 Å from the nearest site, which is one of Si. Site with no atom of its own within 0.7 Å: Si (1.2 Å from the guest). An atom of Si (3.9 Å from the guest) stands on a site of Ti.", "guest's nearest atoms' distances, Å": {"Ti": [1.95, 1.95, 1.95]}, "guest's Bader charge, e": -0.59, "guest's Bader volume, Å³": 7.3, "quanta of the guest's vibrations, meV": [124, 141, 143], "relaxation volume, Å³": -1.7, "strain energy of the fixed cell, eV": 0.0, "atoms around the guest (x y z from it, Å)": "Ti 0.00 -1.73 -0.90; Ti -1.51 0.88 -0.87; Ti 1.51 0.88 -0.87; C -1.54 -0.88 -1.98; C 1.54 -0.88 -1.98; C 0.00 1.79 -1.98; Si 1.33 -2.50 1.22; Si -1.33 -2.50 1.22; Si -1.53 2.54 1.17; Si 1.53 2.54 1.17; Si -3.00 0.08 1.18; Si 3.00 0.08 1.18; Ti 0.00 0.01 -3.27"}}}, "run_times": ["a perfect crystal, relaxed in r²SCAN in VASP, 5 runs (2 to 12 atoms): 68 to 1,081 s each on 32 vCPUs (AMD EPYC, Intel Xeon).", "a perfect crystal, relaxed in PBEsol in VASP, 4 runs (2 to 12 atoms): 35 to 332 s each on 32 vCPUs (AMD EPYC).", "a perfect crystal, relaxed in RPBE in VASP, 4 runs (2 to 12 atoms): 33 to 594 s each on 32 vCPUs (AMD EPYC, Intel Xeon).", "a perfect crystal, relaxed in r²SCAN+rVV10 in VASP, 4 runs (2 to 12 atoms): 68 to 914 s each on 32 vCPUs (AMD EPYC).", "a reference gas, relaxed in r²SCAN in VASP, with its vibrations (2 atoms): 197 s on 16 vCPUs (AMD EPYC).", "a reference gas, relaxed in PBEsol in VASP, with its vibrations (2 atoms): 195 s on 16 vCPUs (AMD EPYC).", "a reference gas, relaxed in RPBE in VASP, with its vibrations (2 atoms): 90 s on 16 vCPUs (AMD EPYC).", "a reference gas, relaxed in r²SCAN+rVV10 in VASP, with its vibrations (2 atoms): 550 s on 16 vCPUs (AMD EPYC).", "single points in r²SCAN and r²SCAN+rVV10 in VASP, with Bader charges by critic2, and r²SCAN's levels on the fine mesh, 15 runs (191 to 193 atoms): 5,807 to 26,884 s each on 32 vCPUs (AMD EPYC, Intel Xeon).", "a PBEsol single point in VASP, on the coarse mesh, 15 runs (191 to 193 atoms): 1,674 to 3,509 s each on 16 vCPUs (AMD EPYC, Intel Xeon).", "a RPBE single point in VASP, on the coarse mesh, 15 runs (191 to 193 atoms): 2,247 to 5,447 s each on 16 vCPUs (AMD EPYC, Intel Xeon).", "a search for forms and paths with the learned potential PET-OMat-S 1.0, which only proposes structures (193 atoms): 1,495 s on 8 vCPUs (AMD EPYC).", "a search for forms and paths with the learned potential PET-MAD-S 1.6, which only proposes structures (193 atoms): 2,327 s on 8 vCPUs (AMD EPYC).", "the choice of the next runs, with any further paths from the learned potential PET-OMat-S 1.0, 7 runs: 2 to 113 s each on 4 vCPUs (AMD EPYC, Intel Xeon).", "a r²SCAN single point in VASP, to screen a proposed structure, 61 runs (191 to 193 atoms): 1,329 to 4,059 s each on 16 vCPUs (AMD EPYC, Intel Xeon).", "a r²SCAN relaxation in VASP, with the guest's force constants, 7 runs (192 to 193 atoms): 3,049 to 7,445 s each on 32 vCPUs (AMD EPYC, Intel Xeon).", "a r²SCAN search for a saddle in VASP, with the guest's force constants and a descent to its ends, 8 runs (193 atoms): 3,782 to 14,039 s each on 32 vCPUs (AMD EPYC).", "a r²SCAN search for a saddle in VASP, from an elastic band, with the guest's force constants and a descent to its ends (193 atoms): 10,317 s on 32 vCPUs (AMD EPYC).", "PBEsol single points in VASP, with and without spin, 5 runs (192 to 193 atoms): 4,324 to 6,476 s each on 16 vCPUs (AMD EPYC, Intel Xeon).", "a search for single sites' forms with the learned potential PET-MAD-S 1.6, which only proposes structures, 3 runs (191 atoms): 873 to 1,981 s each on 4 vCPUs (AMD EPYC).", "a search for single sites' forms with the learned potential PET-OMat-S 1.0, which only proposes structures, 7 runs (191 atoms): 42 to 1,196 s each on 4 vCPUs (AMD EPYC).", "a r²SCAN relaxation in VASP, 4 runs (191 atoms): 2,355 to 4,247 s each on 32 vCPUs (AMD EPYC, Intel Xeon).", "a search for the guest's forms at a vacancy with the learned potential PET-OMat-S 1.0, which only proposes structures, 6 runs (192 atoms): 221 to 669 s each on 8 vCPUs (AMD EPYC, Intel Xeon).", "a search for the guest's forms at a vacancy with the learned potential PET-MAD-S 1.6, which only proposes structures, 3 runs (192 atoms): 355 to 866 s each on 8 vCPUs (AMD EPYC)."]}